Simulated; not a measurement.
{"film": "amorphous In–Ga–Zn oxide (In:Ga:Zn = 4:2:3)", "defect": "one Cl in place of an O", "method": "Plane-wave PAW DFT in our DFT code, at the one k-point (¼, ¼, ¼) and at the film's own fixed lattice. r²SCAN found the structures, with the middle of a smooth cutoff at 330 eV in the searches and then at 540 eV. HSE06, DD-PBE0 and HISS are single points at those structures, at 510 eV. DD-PBE0 has 1/ε∞ = 0.267 of exact exchange, by the film's calculated ε∞, and HISS is a double range-separated hybrid. An even number of electrons was relaxed without spin, and then tested for a lower magnetic state in r²SCAN, but not in the hybrids. \"HSE06, relaxed\" is no single point, but has each structure converged again in HSE06. At each charge DFT relaxed starting structures about the site. Where a first round of those gave a form of the wanted sort, with an even number of electrons, a learned potential proposed more. The lowest form of that sort was taken, which needn't be the lowest in the cell. Where hops were searched, it then settled, step by step, into any lower minimum that it reaches with its charge kept, either over less than 0.2 eV or, if that minimum is no hop away, by a way no higher than its lowest hop. The film wasn't annealed about it. At +1 it's the ion Cl⁻ at the chosen O's site, or within 2.5 Å of it. At −1, r²SCAN searched for a form that traps two further electrons on metals, of which one lies within 4.2 Å of that site or of the ion. Where there is none, or the level (+1/−1) lies over the conduction edge, it's a shallow donor as far as this search shows, and any such trap is at most metastable. Its starts had the ion at or beside its site, so that form and level are for an ion that has had no time to diffuse away. Parting into a neutral vacancy and a distant ion is often lower, and is estimated apart, where both were calculated. That adds the vacancy's formation energy to that of the added ion that is its cell's lowest in r²SCAN, with no interaction or barrier. Charge 0 wasn't searched, since all three traps of one electron that we tested gave it to the band in a larger cell. A hop moves the defect by over 1.5 Å, or changes which anions are bonded to each other. It keeps its charge all the way, and in r²SCAN has a barrier back of at least 0.15 eV. Ways on which the charge leaves for a band weren't aimed at, and don't count. A move of under 2.5 Å counts only if the ion both loses a metal and gains one. Changing places with an O was hardly searched. A hop may only cross the void that it's in, and leaving that can take several times as much, so the lowest doesn't show how mobile it is. Its hops were aimed at places between the film's atoms. Most leave its own site vacant, though an O may move in. Those by way of a second vacancy, which may be far lower, weren't searched. A hop's barrier is r²SCAN's highest saddle over the start, with no zero-point energy or correction for images. Where it has several, those within 0.1 eV of that one were tested too, and some lower ones, as where its prefactor is large. Its rate adds the waiting time over any of them that lengthens the wait by a quarter or more in some method. An untested one may still be the slowest. A rate is along that one way, and counts no time in any minimum but the start. A hop's end may fall further. A single hop may be undone, so these aren't the activation energies of diffusion. Rates are from harmonic transition-state theory with quantum modes and no thermal expansion, times Skodje and Truhlar's tunnelling factor for a parabolic barrier. A prefactor is one saddle's rate divided by exp(−barrier/kT), so it includes the zero-point energy, which the barrier leaves out. Every method's rate has r²SCAN's prefactor, in which any other mode within 15 cm⁻¹ of zero counts as 15. A hop is a site's lowest of its sort in r²SCAN, even where the defect would sooner ionise. A site has no value where none of that sort was converged, and may have none where its search suggests a lower one, so those that have one needn't be typical. Nor has it one in a method in which the hop is shallow, with a filled level at its start or a counted saddle over the conduction edge or within 0.3 eV of it. Of a site's hops that end with the same sort of bonds among anions, only the lowest counts, and none does where a lower way was left unjoined. Two sites that lead to one form and hop count once. Each quantity is over the sites that have it in all the methods shown, if there are at least four, and a method that lacks over a fifth of its sites isn't shown. Any groups are by the metals about the defect's anion at the start.", "film's_making": "The film is modelled by 6 cubic, periodic and stoichiometric cells of 168 atoms, with no surface and no hydrogen of their own. A learned potential cooled each from a melt, at 10 K/ps from 1,900 to 700 K, at no pressure. 2 more of this film's cells were dropped for beginning to crystallise. r²SCAN relaxed the cells to zero pressure, though a cube keeps a shear stress of about 1 GPa, and aged them: it put a vacancy (neutral, and +2) or a proton at each O, or a hydride beside each metal atom, relaxed, undid that and relaxed again, and kept any form that was over 0.04 eV lower with no O–O or metal–metal bond. A wider search can still find lower ones. A sputtered or ALD film isn't made so, and its structure may differ.", "known_errors": {"hops": "At 14 sites of seven such defects in two compositions, r²SCAN's search was repeated with about twice the starts and paths. Two, of F and Cl in an O's place, found lower starts and hadn't ended. Of the others' 14 lowest barriers, eight stayed within 0.05 eV, and six fell, by 3 to 23%, so a lower hop is often missed. Converged again in cells four times as large, in r²SCAN at the lower cutoff, 13 barriers moved by 0.06 eV (root mean square; 4% of their mean), and one of them by about 20%. Another, which moves 26 atoms, didn't converge there. At the same structures, 94 r²SCAN barriers, none of them O₂'s, differed in VASP by 0.05 eV (root mean square; 4% of their mean), and the oxide ion's by 9%. Against the RPA at the same structures, 131 barriers of F, Cl, N₂ and the oxide ion differed by 8% in r²SCAN, 4% in HSE06, 5% in DD-PBE0 and 14% in HISS (root mean squares, over their mean of 1.3 eV). These defects' prefactors weren't tested, and nor was the harmonic approximation."}, "lab_check": {"hops": "We know of no measured barrier or rate that is surely this defect's, so these values are unchecked."}, "density_g/cm³": 6.04, "sites": "6 in 6 cells, each an O that was chosen at random, apart from its cell's others", "of_which_are_in_a_lower_form_of_their_cell,_to_which_the_defect_led,_and_needn't_be_typical": 2, "sites_at_which_a_hop_was_found,_by_charge": {"+1": 6}, "the barrier of the lowest hop found at charge +1 (Cl moves to another place), in eV": {"sites": 5, "mean": {"r²SCAN": 1.28, "HSE06": 1.35, "DD-PBE0": 1.36, "HISS": 1.46, "HSE06, relaxed": 1.35}, "standard_deviation": {"r²SCAN": 0.26, "HSE06": 0.34, "DD-PBE0": 0.35, "HISS": 0.41, "HSE06, relaxed": 0.33}, "least": {"r²SCAN": 0.89, "HSE06": 0.85, "DD-PBE0": 0.86, "HISS": 0.86, "HSE06, relaxed": 0.87}, "most": {"r²SCAN": 1.56, "HSE06": 1.67, "DD-PBE0": 1.7, "HISS": 1.93, "HSE06, relaxed": 1.67}}, "log10 of the rate per second of the lowest hop found at charge +1 (Cl moves to another place), at 100 °C": {"sites": 5, "mean": {"r²SCAN": -4.4, "HSE06": -5.3, "DD-PBE0": -5.4, "HISS": -6.8, "HSE06, relaxed": -5.4}, "standard_deviation": {"r²SCAN": 2.8, "HSE06": 3.6, "DD-PBE0": 3.7, "HISS": 4.6, "HSE06, relaxed": 3.5}}, "log10 of the rate per second of the lowest hop found at charge +1 (Cl moves to another place), at 250 °C": {"sites": 5, "mean": {"r²SCAN": 0.4, "HSE06": -0.2, "DD-PBE0": -0.2, "HISS": -1.2, "HSE06, relaxed": -0.2}, "standard_deviation": {"r²SCAN": 2.0, "HSE06": 2.5, "DD-PBE0": 2.5, "HISS": 3.1, "HSE06, relaxed": 2.4}}, "log10 of the rate per second of the lowest hop found at charge +1 (Cl moves to another place), at 400 °C": {"sites": 5, "mean": {"r²SCAN": 3.1, "HSE06": 2.7, "DD-PBE0": 2.6, "HISS": 1.9, "HSE06, relaxed": 2.6}, "standard_deviation": {"r²SCAN": 1.6, "HSE06": 1.9, "DD-PBE0": 1.9, "HISS": 2.2, "HSE06, relaxed": 1.8}}}